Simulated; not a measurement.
{"film": "amorphous In–Ga–Zn oxide (In:Ga:Zn = 5:1:3)", "defect": "one added O", "series": "Added O atoms in amorphous In–Ga–Zn oxide (In:Ga:Zn = 5:1:3), from site to site", "method": "Plane-wave PAW DFT in our DFT code, at the one k-point (¼, ¼, ¼) and at the film's own fixed lattice. r²SCAN found the structures, with the middle of a smooth cutoff at 330 eV in the searches and then at 540 eV. HSE06, DD-PBE0 and HISS are single points at those structures, at 510 eV. DD-PBE0 has 1/ε∞ = 0.255 of exact exchange, by the film's calculated ε∞, and HISS is a double range-separated hybrid. An even number of electrons was relaxed without spin, and then tested for a lower magnetic state in r²SCAN, but in the hybrids only at a peroxide's saddles with a narrow gap. \"HSE06, relaxed\" is no single point, but has each structure converged again in HSE06. At each charge DFT relaxed starting structures about the site. Where a first round of those gave a form of the wanted sort, with an even number of electrons, a learned potential proposed more. The lowest form of that sort was taken, which needn't be the lowest in the cell. Where hops were searched, it then settled, step by step, into any lower minimum that it reaches with its charge kept, either over less than 0.2 eV or, if that minimum is no hop away, by a way no higher than its lowest hop. The film wasn't annealed about it. At −2 the added O is an oxide ion like the rest, and is taken to be the one that is left over when all O are matched to the perfect film's sites by the least movement. At 0 two O are bonded, as a peroxide. The first starts lay within about 3.5 Å of the chosen O, and were followed wherever they relaxed to. The charge −1, which has one hole within 4.2 Å of the added O, was searched from their forms. A single hole counts as trapped if two atoms have at least 0.45 of its spin in r²SCAN, by Hirshfeld's moments. r²SCAN tends to spread a hole, and to distort the film too little about it. It may find none where a hybrid would, and the hybrids' single points may bind one too weakly. That, or a missed form, would make the correlation energy U too low. So a hole was also relaxed in HSE06 directly, with the metals pushed back from one O near the defect, and the spin set there. It began from r²SCAN's lowest minimum, or from the form with no hole, and r²SCAN's starts may include its result. In \"HSE06, relaxed\", levels and comparisons between sites take the lower of the two forms, unless that hole went over 4.2 Å away. Where it's over 0.1 eV the lower, those comparisons leave out the other methods' values that involve this charge, as a film's means always do. They leave out those values in every method where HSE06's hole didn't stay at the defect, and r²SCAN's lies over 0.2 eV above one that spread or went elsewhere. A hop moves the defect by over 1.5 Å, or changes which anions are bonded to each other. It keeps its charge all the way, and in r²SCAN has a barrier back of at least 0.15 eV. Ways on which the charge leaves for a band weren't aimed at, and don't count. An oxide ion often moves by pushing on the next, so any O within 3 Å of it may make that move. But where the spare's own place moves no more than 1.5 Å, it's called a rearrangement, and isn't ranked among the ion's hops. A peroxide's paths were searched without spin, so a lower one on which its two holes part would be missed. A hop's barrier is r²SCAN's highest saddle over the start, with no zero-point energy or correction for images. Where it has several, those within 0.1 eV of that one were tested too, and some lower ones, as where its prefactor is large. So was every saddle at which a peroxide's bond is over 1.6 Å long, or shared with a third O, as the hybrids raise those. Its rate adds the waiting time over any of them that lengthens the wait by a quarter or more in some method. An untested one may still be the slowest. A rate is along that one way, and counts no time in any minimum but the start. A hop's end may fall further. A single hop may be undone, so these aren't the activation energies of diffusion. Climbing-image nudged elastic bands (NEBs) ran towards the likeliest neighbouring minima. A saddle was sought at each hump, and any that converged was relaxed down both sides, until saddles, or NEBs with no hump, joined the two ends, or a few rounds had run. The lowest hops found are given, with each sort of end in turn. Rates are from harmonic transition-state theory with quantum modes and no thermal expansion, times Skodje and Truhlar's tunnelling factor for a parabolic barrier. A prefactor is one saddle's rate divided by exp(−barrier/kT), so it includes the zero-point energy, which the barrier leaves out. Every method's rate has r²SCAN's prefactor, in which any other mode within 15 cm⁻¹ of zero counts as 15. The modes are the whole cell's, at the lower cutoff. Structures and charges are r²SCAN's. A way that was still unjoined after a few rounds of NEBs was dropped, unless those put it under every joined hop, in which case more were run. In, Ga and Zn count as bonded to O, F or N within 2.65, 2.35 and 2.5 Å, and to Cl within 0.35 more. Two anions are bonded within 2.1 Å, or 2.3 with Cl. A metal's count of O leaves out an added O₂. Its bond to O is broken or made if it passes that length by 0.15 Å on both sides.", "film's_making": "The film is modelled by 6 cubic, periodic and stoichiometric cells of 168 atoms, with no surface and no hydrogen of their own. A learned potential cooled each from a melt, at 10 K/ps from 1,900 to 700 K, at no pressure. 2 more of this film's cells were dropped for beginning to crystallise. r²SCAN relaxed the cells to zero pressure, though a cube keeps a shear stress of about 1 GPa, and aged them: it put a vacancy (neutral, and +2) or a proton at each O, or a hydride beside each metal atom, relaxed, undid that and relaxed again, and kept any form that was over 0.04 eV lower with no O–O or metal–metal bond. A wider search can still find lower ones. A sputtered or ALD film isn't made so, and its structure may differ.", "known_errors": "At 14 sites of seven such defects in two compositions, r²SCAN's search was repeated with about twice the starts and paths. Two, of F and Cl in an O's place, found lower starts and hadn't ended. Of the others' 14 lowest barriers, eight stayed within 0.05 eV, and six fell, by 3 to 23%, so a lower hop is often missed. Converged again in cells four times as large, in r²SCAN at the lower cutoff, 13 barriers moved by 0.06 eV (root mean square; 4% of their mean), and one of them by about 20%. Another, which moves 26 atoms, didn't converge there. At the same structures, 94 r²SCAN barriers, none of them O₂'s, differed in VASP by 0.05 eV (root mean square; 4% of their mean), and the oxide ion's by 9%. Against the RPA at the same structures, 131 barriers of F, Cl, N₂ and the oxide ion differed by 8% in r²SCAN, 4% in HSE06, 5% in DD-PBE0 and 14% in HISS (root mean squares, over their mean of 1.3 eV). But 31 of a peroxide were on average 5% under the RPA's in r²SCAN, and 28% over it in HSE06, 33% in DD-PBE0 and 55% in HISS. These defects' prefactors weren't tested, and nor was the harmonic approximation.", "lab_check": "We know of no measured barrier or rate that is surely this defect's, so these values are unchecked.", "cell": {"atoms": "In40 Ga8 Zn24 O96", "side_Å": 12.97, "film's_density_g/cm³": 6.31}, "site": "cell 5, site 83, an O that was chosen at random, apart from its cell's others", "charges": [{"charge": "−2", "start": {"it_is": "an oxide ion", "its_anions": [{"atom": "O", "its_metals_(and_how_many_O_each_has)": "Zn at 2.01 Å (5 O), Ga at 2.02 Å (6 O), In at 2.11 Å (6 O), In at 2.12 Å (6 O)", "Bader_charge_e": -1.28}]}, "other_charges'_lowest_forms,_with_electrons_at_the_conduction_edge": {"0": {"away_Å": 3.7, "over_this_start,_with_that_move_but_no_barrier_eV": {"r²SCAN": 1.13, "HSE06": 1.45, "DD-PBE0": 2.1, "HISS": 2.39}}, "−1": {"away_Å": 0.0, "over_this_start,_with_that_move_but_no_barrier_eV": {"r²SCAN": 0.67, "HSE06": 1.13, "DD-PBE0": 1.47, "HISS": 1.75}}}, "search": "22 relaxations at neighbouring places, 24 NEBs and 22 saddles, some of which may be the same", "hops": [{"hop": "the spare oxide ion moves on", "the_spare's_place_moves,_whichever_O_takes_it,_by_Å": 3.74, "saddles_on_the_way": 2, "film's_change": {"furthest_move": "O by 2.44 Å", "move_over_0.5_Å": "4 O, 1 In and 1 Zn", "bonds_broken": "6 In–O, 1 Ga–O and 3 Zn–O", "bonds_made": "3 In–O and 2 Zn–O"}, "saddle": {"its_unstable_mode_moves_most": "O", "moving_O's_metals": "Zn at 1.85 Å (5 O), In at 2.03 Å (5 O), Zn at 2.43 Å (5 O)", "atoms_within_3.5_Å_of_the_moving_O_xyz": "O 0.00 0.00 0.00; Zn -1.41 -1.20 0.05; In -0.85 1.57 0.96; Zn 2.10 0.81 0.93; O 0.76 1.19 2.39; O 2.61 -0.92 0.32; O -2.74 0.61 0.77; O 1.84 2.47 -0.21; O -0.65 -3.14 -0.10; In 0.66 -0.77 3.12; O -1.00 3.16 -0.47; O -2.61 -1.49 -1.52", "imaginary_wavenumber_cm⁻¹": 66}, "end": {"it_is": "an oxide ion", "its_anions": [{"atom": "O", "its_metals_(and_how_many_O_each_has)": "Zn at 1.83 Å (4 O), Zn at 2.01 Å (5 O), In at 2.10 Å (5 O)", "Bader_charge_e": -1.26}]}, "end_over_the_start_eV": {"r²SCAN": 0.24, "HSE06": 0.17, "DD-PBE0": 0.17, "HISS": 0.09}, "barrier_eV": {"r²SCAN": 0.91, "HSE06": 0.91, "DD-PBE0": 0.91, "HISS": 0.93}, "barrier's_range_across_methods": {"eV": 0.02, "percent_of_their_mean": 2}, "zero-point_change_eV": -0.01, "other_saddles_that_slow_it": [{"over_r²SCAN's_highest_eV": {"r²SCAN": -0.12, "HSE06": -0.07, "DD-PBE0": -0.07, "HISS": -0.02}, "imaginary_wavenumber_cm⁻¹": 72, "zero-point_change_eV": -0.04, "prefactor_THz": {"100 °C": 49.0, "250 °C": 46.0, "400 °C": 44.0}}], "rates": {"100 °C": {"prefactor_THz": 17.0, "log10_of_the_rate_per_second": {"HSE06": 1.0, "DD-PBE0": 0.9, "HISS": 0.6}, "range_in_decades": 0.3}, "250 °C": {"prefactor_THz": 18.0, "log10_of_the_rate_per_second": {"HSE06": 4.5, "DD-PBE0": 4.5, "HISS": 4.2}, "range_in_decades": 0.3}, "400 °C": {"prefactor_THz": 18.0, "log10_of_the_rate_per_second": {"HSE06": 6.4, "DD-PBE0": 6.4, "HISS": 6.2}, "range_in_decades": 0.2}}, "notes": ["At the saddle, in r²SCAN, the highest filled level lies over the conduction edge or within 0.3 eV of it, so in a larger cell the band may take its electrons.", "Its rates count the other saddle given too, while the barrier and the prefactor beside them are those of r²SCAN's highest alone. A height over it is from single points at both saddles, as the search left them, with spin tested only at a narrow gap."]}, {"hop": "the spare oxide ion moves on", "the_spare's_place_moves,_whichever_O_takes_it,_by_Å": 6.08, "saddles_on_the_way": 4, "film's_change": {"furthest_move": "O by 2.71 Å", "move_over_0.5_Å": "7 O, 2 In and 1 Zn", "bonds_broken": "9 In–O, 1 Ga–O and 4 Zn–O", "bonds_made": "8 In–O and 6 Zn–O"}, "saddle": {"its_unstable_mode_moves_most": "O", "moving_O's_metals": "Zn at 1.86 Å (3 O), Zn at 1.90 Å (4 O), In at 2.07 Å (5 O)", "atoms_within_3.5_Å_of_the_moving_O_xyz": "O 0.00 0.00 0.00; Zn -0.18 -1.20 1.41; Zn -0.89 1.68 0.01; In 0.78 -0.77 -1.76; O -2.46 0.70 0.65; O 2.56 -0.79 -0.48; O 1.66 1.93 -1.15; In -2.59 -0.91 -0.91; Ga 2.71 1.02 0.23; O 0.32 -2.85 0.70; O -1.07 -1.75 -2.24; O -0.53 2.32 1.98; O -0.81 -0.85 3.15; O -0.76 3.07 -1.28; O -2.51 0.90 -2.23; O 0.66 0.66 -3.35; In -2.04 0.89 2.70", "imaginary_wavenumber_cm⁻¹": 92}, "end": {"it_is": "an oxide ion", "its_anions": [{"atom": "O", "its_metals_(and_how_many_O_each_has)": "Zn at 1.96 Å (4 O), In at 2.15 Å (6 O), Zn at 2.22 Å (5 O), Zn at 2.24 Å (5 O), In at 2.46 Å (6 O)", "Bader_charge_e": -1.3}]}, "end_over_the_start_eV": {"r²SCAN": 1.25, "HSE06": 1.29, "DD-PBE0": 1.29, "HISS": 1.38}, "barrier_eV": {"r²SCAN": 1.48, "HSE06": 1.5, "DD-PBE0": 1.49, "HISS": 1.5}, "barrier's_range_across_methods": {"eV": 0.02, "percent_of_their_mean": 1}, "zero-point_change_eV": 0.0, "rates": {"100 °C": {"prefactor_THz": 15.0, "log10_of_the_rate_per_second": {"r²SCAN": -6.8, "HSE06": -7.0, "DD-PBE0": -7.0, "HISS": -7.0}, "range_in_decades": 0.3}, "250 °C": {"prefactor_THz": 17.0, "log10_of_the_rate_per_second": {"r²SCAN": -1.0, "HSE06": -1.2, "DD-PBE0": -1.2, "HISS": -1.2}, "range_in_decades": 0.2}, "400 °C": {"prefactor_THz": 18.0, "log10_of_the_rate_per_second": {"r²SCAN": 2.2, "HSE06": 2.0, "DD-PBE0": 2.1, "HISS": 2.0}, "range_in_decades": 0.1}}}], "barriers_of_the_other_hops_that_were_found,_in_r²SCAN_at_the_lower_cutoff_eV": [1.86, 2.13], "notes": ["In r²SCAN, another charge's lowest form lies under the top of every hop that was found, so it may sooner change its charge. Doing so in place may take more.", "At the start, relaxing in HSE06 led to another structure, with a move of 0.5 Å, so that has no value."]}, {"charge": "0", "start": {"it_is": "a peroxide ion", "bonds": ["O–O at 1.498 Å"], "its_anions": [{"atom": "O", "its_metals_(and_how_many_O_each_has)": "Zn at 2.02 Å (5 O), Zn at 2.03 Å (5 O), In at 2.40 Å (6 O)", "Bader_charge_e": -0.72}, {"atom": "O", "its_metals_(and_how_many_O_each_has)": "In at 2.13 Å (6 O), In at 2.14 Å (6 O)", "Bader_charge_e": -0.72}]}, "other_charges'_lowest_forms,_with_electrons_at_the_conduction_edge": {"−1": {"away_Å": 3.7, "over_this_start,_with_that_move_but_no_barrier_eV": {"r²SCAN": -0.47, "HSE06": -0.31, "DD-PBE0": -0.63, "HISS": -0.64, "HSE06, relaxed": -0.35}}, "−2": {"away_Å": 3.7, "over_this_start,_with_that_move_but_no_barrier_eV": {"r²SCAN": -1.13, "HSE06": -1.45, "DD-PBE0": -2.1, "HISS": -2.39}}}, "search": "36 relaxations at neighbouring places, 11 NEBs and 13 saddles, some of which may be the same", "hops": [{"hop": "the O–O bond passes to another pair of O", "saddles_on_the_way": 1, "film's_change": {"furthest_move": "O by 0.91 Å", "move_over_0.5_Å": "3 O", "bonds_broken": "1 Zn–O", "bonds_made": "1 Zn–O"}, "saddle": {"its_unstable_mode_moves_most": "O", "bonds": ["O–O at 1.850 Å", "O–O at 2.066 Å"], "its_anions": [{"atom": "O", "its_metals_(and_how_many_O_each_has)": "Ga at 1.85 Å (4 O), Zn at 1.93 Å (4 O), In at 2.26 Å (6 O)", "Bader_charge_e": -0.99}, {"atom": "O", "its_metals_(and_how_many_O_each_has)": "Zn at 2.02 Å (5 O), Zn at 2.04 Å (6 O), In at 2.14 Å (6 O)", "Bader_charge_e": -1.07}, {"atom": "O", "its_metals_(and_how_many_O_each_has)": "In at 2.26 Å (6 O), In at 2.26 Å (6 O), Zn at 2.37 Å (6 O)", "Bader_charge_e": -0.7}], "moving_O's_metals": "In at 2.26 Å (6 O), In at 2.26 Å (6 O), Zn at 2.37 Å (6 O)", "atoms_within_3.5_Å_of_the_moving_O_xyz": "O 0.00 0.00 0.00; O 0.54 -0.80 1.58; O 0.00 0.37 -2.03; In 1.54 1.37 -0.93; In -2.04 0.90 0.40; Zn 0.89 -1.43 -1.67; Ga -0.81 -2.03 1.28; O 2.54 -0.42 -0.67; O -0.45 -2.73 -0.39; Zn 0.52 0.84 2.61; O -2.29 -0.99 1.44; O -0.93 1.98 1.90; Zn -1.66 -0.61 -2.66; In 2.77 -1.05 1.31; O -3.01 0.07 -1.25; O 2.40 1.01 2.09; O -1.76 2.87 -0.70; O 1.73 3.00 0.37", "imaginary_wavenumber_cm⁻¹": 303}, "end": {"it_is": "a peroxide ion", "bonds": ["O–O at 1.494 Å"], "its_anions": [{"atom": "O", "its_metals_(and_how_many_O_each_has)": "Ga at 1.90 Å (4 O), Zn at 2.01 Å (4 O), In at 2.45 Å (6 O)", "Bader_charge_e": -0.76}, {"atom": "O", "its_metals_(and_how_many_O_each_has)": "In at 2.25 Å (6 O), In at 2.27 Å (6 O)", "Bader_charge_e": -0.68}]}, "end_over_the_start_eV": {"r²SCAN": 0.57, "HSE06": 0.67, "DD-PBE0": 0.67, "HISS": 0.83, "HSE06, relaxed": 0.7}, "barrier_eV": {"r²SCAN": 1.09, "HSE06": 1.58, "DD-PBE0": 1.6, "HISS": 2.03, "HSE06, relaxed": 1.63}, "barrier's_range_across_methods": {"eV": 0.94, "percent_of_their_mean": 59}, "zero-point_change_eV": -0.07, "rates": {"100 °C": {"prefactor_THz": 51.0, "log10_of_the_rate_per_second": {"r²SCAN": -1.0, "HSE06": -7.6, "DD-PBE0": -8.0, "HISS": -13.7, "HSE06, relaxed": -8.3}, "range_in_decades": 12.7}, "250 °C": {"prefactor_THz": 37.0, "log10_of_the_rate_per_second": {"r²SCAN": 3.0, "HSE06": -1.6, "DD-PBE0": -1.9, "HISS": -6.0, "HSE06, relaxed": -2.1}, "range_in_decades": 9.0}, "400 °C": {"prefactor_THz": 32.0, "log10_of_the_rate_per_second": {"r²SCAN": 5.3, "HSE06": 1.7, "DD-PBE0": 1.5, "HISS": -1.7, "HSE06, relaxed": 1.3}, "range_in_decades": 7.0}}}], "barriers_of_the_other_hops_that_were_found,_in_r²SCAN_at_the_lower_cutoff_eV": [1.24, 1.33, 1.36, 1.57, 1.93], "notes": ["In r²SCAN, HSE06, DD-PBE0, HISS and relaxed HSE06, another charge's lowest form lies under the top of every hop that was found, so it may sooner change its charge in a film that has free electrons. Doing so in place may take more."]}], "note_on_the_runs": "A run of rough relaxations has up to four, with the time of all and the steps of the longest.", "run_times": ["rough r²SCAN relaxations of a search, in our DFT code, 15 runs (169 atoms): 264 to 1,053 s each on 4 vCPUs (AMD EPYC, Intel Xeon).", "rough r²SCAN bands, with their saddles and descents, in our DFT code, 35 runs (169 atoms): 344 to 6,404 s each on 4 vCPUs (AMD EPYC, AMD EPYC 9755, Intel Xeon).", "r²SCAN saddle search and single point, in our DFT code, 3 runs (169 atoms): 322 to 526 s each on 8 vCPUs (AMD EPYC 9755).", "single points in HSE06, DD-PBE0, HISS, with the search for lower states, in our DFT code, 6 runs (169 atoms): 1,106 to 1,705 s each on 16 vCPUs (AMD EPYC 9755, Intel Xeon, Intel Xeon 6975P-C, Intel Xeon Platinum 8488C).", "HSE06 saddle search and single point, in our DFT code, 3 runs (169 atoms): 1,364 to 1,678 s each on 16 vCPUs (Intel Xeon, Intel Xeon 6975P-C).", "r²SCAN relaxation and single point, in our DFT code, 3 runs (169 atoms): 268 to 285 s each on 8 vCPUs (AMD EPYC 9755).", "HSE06 relaxation and single point, in our DFT code, 3 runs (169 atoms): 414 to 807 s each on 16 vCPUs (AMD EPYC, Intel Xeon 6975P-C).", "the whole cell's rough r²SCAN force constants, by finite differences, in our DFT code, 5 runs (169 atoms): 14,980 to 25,238 s each on 4 vCPUs (AMD EPYC, Intel Xeon).", "the whole cell's rough r²SCAN force constants, by finite differences, in our DFT code (169 atoms): 180 s on one H100.", "single points in r²SCAN, HSE06, DD-PBE0, HISS, with the search for lower states, in our DFT code, 2 runs (169 atoms): 41 to 45 s each on one H100."]}